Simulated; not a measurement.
{"formula": "Cm5Ru2O12", "space_group": "C2/m", "property": "magnetic ground state among collinear orders", "method": {"name": "r²SCAN", "program": "dft", "known_error": "On compounds of Ce, Yb and the actinides in our tests, it told rightly whether a magnet has a net moment or is an antiferromagnet in 29 of 41, and gave moments to 30 of 43 that have no magnetic order."}, "notes": ["The moments are spins alone, and a site's is that within a sphere whose radius is about 0.4 of its atom's shortest bond. That holds only a third to three quarters of a 4d or 5d ion's spin.", "A label such as Cm1 counts that element's sites, in the structure's order.", "The values with spin–orbit coupling rest on a further run, with no atom moved and the spins started along c. All the others leave it out.", "Nearly all the compounds of Cm from which the hull is built are copies of like elements' compounds, so a missing competing phase is likelier than usual.", "The fillings of the 5f orbitals in these states weren't compared, so some of the difference between them may not be a coupling of the spins.", "The ground state's band edges weren't searched for again with spin–orbit coupling, so its gap with that may be too wide. The ground state's two gaps alone don't show whether spin–orbit coupling has inverted the bands.", "With spin–orbit coupling a gap in r²SCAN is usually too narrow, unless the bands are inverted, so it needn't be nearer the real one than the gap without.", "The magnetic orders were compared without spin–orbit coupling, which is strong on Ru, and can change which is lowest."], "caution": "Some of these results are doubtful; see the notes after them.", "structure": {"cell": {"a": 12.641, "b": 5.897, "c": 7.537, "beta": 107.41}, "sites": [["Cm", "2a", 0, 0, 0], ["Cm", "4i", 0.3061, 0, 0.1429], ["Cm", "4i", 0.3091, 0, 0.6671], ["Ru", "4h", 0, 0.2357, 0.5], ["O", "4i", 0.0005, 0, 0.6877], ["O", "4i", 0.5, 0, 0.3246], ["O", "8j", 0.1547, 0.2513, 0.0769], ["O", "8j", 0.1606, 0.2546, 0.58]], "relaxed_in": "r²SCAN", "starting_structure": "a guess, made by putting other elements into another crystal's structure, with its cell estimated from like compounds, by learned potentials and a fit to DFT's volumes"}, "values": {"magnetic_order": "antiferromagnetic", "kind_of_order_is_decided_in_this_method": true, "net_moment_μB_per_formula_unit": 0.0, "site_moments_μB": {"Cm1": [6.39, -6.39], "Cm2": [6.36, -6.36], "Cm3": [6.33, -6.33], "Ru": [1.29, -1.29], "O1": [0.15, -0.15], "O2": [0.06, -0.06], "O4": [0.15, -0.15]}, "with_spin_orbit": {"sizes_of_spin_moments_μB": {"Cm": 6.16, "Ru": 1.27, "O": {"from": 0.0, "to": 0.16}}}, "without_it_on_the_same_k_points": {"sizes_of_spin_moments_μB": {"Cm": 6.35, "Ru": 1.29, "O": {"from": 0.0, "to": 0.16}}}, "list_of_orders": [{"order": "the ground state's order (spins opposed in none of the Ru–Ru pairs at 3.14 Å, all of the Cm3–Ru pairs at 3.44 Å, all of the Cm2–Ru pairs at 3.45 Å, all of the Cm2–Cm3 pairs at 3.60 Å, all of the Cm3–Ru pairs at 3.98 Å, half of the Cm1–Ru pairs at 4.04 Å and none of the Cm2–Cm3 pairs at 4.67 Å)", "energy_meV_per_magnetic_atom": -59}, {"order": "spins opposed in none of the Ru–Ru pairs at 3.14 Å, all of the Cm3–Ru pairs at 3.44 Å, half of the Cm2–Ru pairs at 3.45 Å, half of the Cm2–Cm3 pairs at 3.60 Å, all of the Cm3–Ru pairs at 3.98 Å, all of the Cm1–Ru pairs at 4.04 Å and half of the Cm2–Cm3 pairs at 4.67 Å", "energy_meV_per_magnetic_atom": -56}, {"order": "spins opposed in all of the Ru–Ru pairs at 3.14 Å, half of the Cm3–Ru pairs at 3.44 Å, half of the Cm2–Ru pairs at 3.45 Å, all of the Cm2–Cm3 pairs at 3.60 Å, all of the Cm3–Ru pairs at 3.98 Å, all of the Cm1–Ru pairs at 4.04 Å and none of the Cm2–Cm3 pairs at 4.67 Å", "energy_meV_per_magnetic_atom": -55}, {"order": "Cm opposed to Ru (spins opposed in none of the Ru–Ru pairs at 3.14 Å, all of the Cm3–Ru pairs at 3.44 Å, all of the Cm2–Ru pairs at 3.45 Å, none of the Cm2–Cm3 pairs at 3.60 Å, all of the Cm3–Ru pairs at 3.98 Å, all of the Cm1–Ru pairs at 4.04 Å and none of the Cm2–Cm3 pairs at 4.67 Å)", "energy_meV_per_magnetic_atom": -54}, {"order": "spins opposed in none of the Ru–Ru pairs at 3.14 Å, none of the Cm3–Ru pairs at 3.44 Å, all of the Cm2–Ru pairs at 3.45 Å, all of the Cm2–Cm3 pairs at 3.60 Å, all of the Cm3–Ru pairs at 3.98 Å, all of the Cm1–Ru pairs at 4.04 Å and all of the Cm2–Cm3 pairs at 4.67 Å", "energy_meV_per_magnetic_atom": -54}, {"order": "parallel spins", "energy_meV_per_magnetic_atom": 0}]}, "ground_state": {"method": "r²SCAN", "program": "dft", "energy_above_hull_meV_per_atom": 0}, "notes_on_the_results": {"notes": ["By their coarse meshes of k-points, the list's energies can be several meV off.", "Spins are parallel out to 3.12 Å, and opposed in all of the Cm3–Ru pairs at 3.41 Å and in all of the Cm2–Ru pairs at 3.43 Å. The pairs that O bridges at over 140° are Cm–O–Cm at 4.64 Å (149°), all parallel.", "This is the lowest state found from 48 collinear starts. The list's distances and energies, per Cm or Ru atom, are from rougher runs with fewer k-points, on the structure relaxed from parallel spins. With the two compared states relaxed and with the full k-points, this state lies 65 meV per Cm or Ru atom below parallel spins. The list leaves out further states, from −54 up.", "Without a U, the gap in r²SCAN of a compound with moments on an open d shell can be several times too narrow."]}}